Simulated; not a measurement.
{"formula": "Cu3Mn4S8", "space_group": "Cm", "property": "magnetic ground state among collinear orders", "method": {"name": "r²SCAN", "program": "dft", "known_error": "On metals of V to Ni other than oxides and halides in our tests, it told rightly whether a magnet has a net moment or is an antiferromagnet in 82 of 96, made strong magnets' net moments 14% too large on average, and gave moments to 13 of 22 that have no magnetic order. Its competing phases and elements may have used any of our builds. Put on one zero, their energies agreed within 0.13 meV per atom in nine of ten, but about one magnetic run in fifty ended in another state."}, "notes": ["The moments are spins alone, and a site's is that within a sphere whose radius is about 0.4 of its atom's shortest bond.", "A label such as Cu2 counts that element's sites, in the structure's order.", "The polarisation is averaged over about 0.1 eV.", "Without a U, r²SCAN can turn an insulating sulfide or selenide with moments into a metal, as r²SCAN did GaV₄S₈ in our tests, though most such metals had no gap in HSE06 either.", "r²SCAN can give a metal moments that are too large, or that the real one lacks, and can choose the wrong order."], "caution": "Some of these results are doubtful; see the notes after them.", "values": {"magnetic_order": "ferromagnetic", "kind_of_order_is_decided_in_this_method": false, "net_moment_μB_per_formula_unit": 15.0, "magnetisation_T": 0.66, "site_moments_μB": {"Cu2": -0.1, "Cu1": -0.12, "Mn1": 3.72, "Mn3": 3.63, "Mn2": 3.6, "S1": -0.07, "S3": -0.07, "S5": -0.06, "S2": -0.07, "S6": -0.07, "S4": -0.07}, "spin_polarisation_at_fermi_level_percent": 99, "whole_band_gap_of_the_insulating_spin_eV": 1.06, "list_of_orders_from_another_structure_or_filling": [{"order": "parallel spins", "energy_meV_per_magnetic_atom": 0}, {"order": "spins opposed in 2/3 of the Mn–Mn pairs at 3.34 Å, 1/3 at 3.55 Å and 2/3 at 3.74 Å", "energy_meV_per_magnetic_atom": 11.8}, {"order": "spins opposed in 2/3 of the Mn–Mn pairs at 3.34 Å, 2/3 at 3.55 Å and 2/3 at 3.74 Å", "energy_meV_per_magnetic_atom": 19.9}, {"order": "spins opposed in none of the Mn–Mn pairs at 3.34 Å, all at 3.55 Å and none at 3.74 Å", "energy_meV_per_magnetic_atom": 26}]}, "structure": {"cell": {"a": 13.148, "b": 6.791, "c": 6.96, "beta": 121.17}, "sites": [["Cu", "2a", 0, 0, 0], ["Cu", "4b", 0.2436, 0.261, 0.4892], ["Mn", "2a", 0.3365, 0, 0.0766], ["Mn", "2a", 0.8046, 0, 0.0466], ["Mn", "4b", 0.0668, 0.2521, 0.5749], ["S", "2a", 0.1091, 0, 0.3778], ["S", "2a", 0.1087, 0, 0.8399], ["S", "2a", 0.5907, 0, 0.8269], ["S", "2a", 0.5928, 0, 0.3586], ["S", "4b", 0.3494, 0.2553, 0.3236], ["S", "4b", 0.3562, 0.257, 0.8681]], "relaxed_in": "r²SCAN", "starting_structure": "a guess, made by putting other elements into another crystal's structure, and relaxing or resizing it with learned potentials"}, "ground_state": {"method": "r²SCAN", "program": "dft", "energy_above_hull_meV_per_atom": 42}, "notes_on_the_results": {"notes": ["By their coarse meshes of k-points, the list's energies can be several meV off.", "The runs in the list of orders had another structure, spin state or filling of the orbitals than the ground state, so their energies don't measure the coupling of its spins.", "The crystal's relaxation began in space group R3m with 15 atoms in the primitive cell, and didn't keep that symmetry.", "The magnetic order is undecided, since the lowest states are too close to rank with confidence. One of them has a net moment of 7.2 μB per formula unit, and the values are for another.", "This is the lowest state found from ten collinear starts. The list's distances and energies, per Mn, are from rougher runs with fewer k-points, on the structure to which parallel spins first relaxed. With the two compared states relaxed and with the full k-points, the best other state lies 0.7 meV per Mn higher. The list leaves out further states, from +41 up.", "Parallel spins gain 41 meV per Mn by a distortion that changes the crystal's symmetry, to which an opposed order led, and the comparison allows for that.", "It is a half-metal, with its gap in the minority spin."]}}